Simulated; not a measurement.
{"series": "Adsorption of the hydrides of group 15 on Si(100)-(2×1), with one OH and one H on each dimer, and every OH on the same side of the row, beyond DFT", "what_changes": "the element", "about": "These values are gathered from the members' own records, and the series may have further members that aren't given here. A pair of members is compared in the methods that have both. The methods disagree on it if two put it in opposite orders, each by more than any stated margin, and it's otherwise too close to tell if one is within that margin. Signs are counted likewise. A percentage is null where the mean size is within the margin. Agreement between methods doesn't show that they're right.", "quantities": [{"quantity": "adsorption energy, in eV", "methods_and_checks": ["Plane-wave PAW DFT, with one adsorbate in a periodic slab's cell. A learned potential proposed the poses, r²SCAN+rVV10 relaxed the best, and the other functionals took its lowest structure, which they relaxed again on metals and left as it was elsewhere, so another form may be lower in them. Each value is for the lowest structure found in which the adsorbate stays whole, counted from the clean slab and the free adsorbate, and is negative for binding. A member that reacted in every start, or in effect in its lowest structure, is missing. Reactions weren't searched for and no barrier was calculated, so a member with no remark on a lower product may be only metastable too. Members can also differ in their cell, as each one's coverage shows, and unlike surfaces in their slab's thickness and in how fully they're ended. The methods beyond DFT are single points on r²SCAN+rVV10's structures. The RPA takes the whole slab and PBEsol's orbitals, and rSE adds renormalised single excitations. A CCSD(T)-corrected value is RPA+rSE's on the slab, or failing that r²SCAN+rVV10's, plus CCSD(T)'s difference from it on a capped cluster."], "members": [{"member": "NH3", "note": "0.8 per nm²; hydrogen-bonded; counted from a metastable form of the clean slab; in r²SCAN+rVV10 its class is unchecked against measurements; in CCSD(T) its class is unchecked against measurements", "CCSD(T)-corrected": -0.65, "RPA+rSE": -0.7, "RPA": -0.56, "r²SCAN+rVV10": -0.72, "rev-vdW-DF2": -0.7, "RPBE-D3": -0.66, "HSE06-D3": -0.71, "ωB97M-V": -0.63}, {"member": "PH3", "note": "0.8 per nm²; no bond to the surface; counted from a metastable form of the clean slab; in r²SCAN+rVV10 its class is unchecked against measurements; in CCSD(T) its class is unchecked against measurements", "CCSD(T)-corrected": -0.31, "RPA+rSE": -0.34, "RPA": -0.24, "r²SCAN+rVV10": -0.32, "rev-vdW-DF2": -0.33, "RPBE-D3": -0.29, "HSE06-D3": -0.39, "ωB97M-V": -0.31}], "agreement": {"margin": 0.05, "all methods": {"on_each_member's_sign": {"agree": 2, "disagree": 0}, "on_each_pair's_order": {"agree": 1, "disagree": 0}}, "RPA+rSE against CCSD(T)-corrected": {"on_each_member's_sign": {"agree": 2, "disagree": 0}, "on_each_pair's_order": {"agree": 1, "disagree": 0}, "mean_difference": -0.04, "mean_absolute_difference_as_percent_of_the_mean_size": 8.3, "mean_absolute_difference_in_changes_between_members_as_percent_of_their_mean_size": 5.9}, "RPA against CCSD(T)-corrected": {"on_each_member's_sign": {"agree": 2, "disagree": 0}, "on_each_pair's_order": {"agree": 1, "disagree": 0}, "mean_difference": 0.08, "mean_absolute_difference_as_percent_of_the_mean_size": 16.7, "mean_absolute_difference_in_changes_between_members_as_percent_of_their_mean_size": 5.9}, "r²SCAN+rVV10 against CCSD(T)-corrected": {"on_each_member's_sign": {"agree": 2, "disagree": 0}, "on_each_pair's_order": {"agree": 1, "disagree": 0}, "mean_difference": -0.04, "mean_absolute_difference_as_percent_of_the_mean_size": 8.3, "mean_absolute_difference_in_changes_between_members_as_percent_of_their_mean_size": 17.6}, "rev-vdW-DF2 against CCSD(T)-corrected": {"on_each_member's_sign": {"agree": 2, "disagree": 0}, "on_each_pair's_order": {"agree": 1, "disagree": 0}, "mean_difference": -0.035, "mean_absolute_difference_as_percent_of_the_mean_size": 7.3, "mean_absolute_difference_in_changes_between_members_as_percent_of_their_mean_size": 8.8}, "RPBE-D3 against CCSD(T)-corrected": {"on_each_member's_sign": {"agree": 2, "disagree": 0}, "on_each_pair's_order": {"agree": 1, "disagree": 0}, "mean_difference": 0.005, "mean_absolute_difference_as_percent_of_the_mean_size": 3.1, "mean_absolute_difference_in_changes_between_members_as_percent_of_their_mean_size": 8.8}, "HSE06-D3 against CCSD(T)-corrected": {"on_each_member's_sign": {"agree": 2, "disagree": 0}, "on_each_pair's_order": {"agree": 1, "disagree": 0}, "mean_difference": -0.07, "mean_absolute_difference_as_percent_of_the_mean_size": 14.6, "mean_absolute_difference_in_changes_between_members_as_percent_of_their_mean_size": 5.9}, "ωB97M-V against CCSD(T)-corrected": {"on_each_member's_sign": {"agree": 2, "disagree": 0}, "on_each_pair's_order": {"agree": 1, "disagree": 0}, "mean_difference": 0.01, "mean_absolute_difference_as_percent_of_the_mean_size": 2.1, "mean_absolute_difference_in_changes_between_members_as_percent_of_their_mean_size": 5.9}}}]}